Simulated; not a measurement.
{"property": "local vibrational modes of a defect", "host": "wurtzite GaN", "formula": "GaN", "defect": "B on a site of Ga", "symbol": "B_Ga", "charge": "0", "space_group_of_the_host": "P6_3mc", "series": ["Local modes of an atom on a site of Ga in wurtzite GaN", "Local modes of B_Ga in wurtzite GaN, by charge", "Local modes of B_Ga(0) across hosts"], "method": "Every value is calculated by DFT, and not measured, in the plane-wave PAW program VASP 6.6.1, and is in the meta-GGA r²SCAN unless it's under another method's name. The cell has 72 sites, on the lattice of r²SCAN in our DFT code, with one mean-value k-point, a cutoff of 500 eV and the PAW files B_GW, Ga_d_GW and N_GW_new. Each run began with a rough one in PBEsol. The form and spin that it starts from were the lowest at this charge in HSE06, in a search of many sites, shapes and spins in our DFT code, on an earlier build, in which this charge is stable for some Fermi levels. That leaves out states whose carrier spreads into the host's bands. Such a search misses a lower form in about 4% of cases. r²SCAN relaxed that start, and moved the light atom (B#1) by ±0.02 Å along three axes. The other force constants began as the perfect supercell's in r²SCAN, with guessed springs for new bonds. Those that a local mode needs were then calculated, by further moves along it, until at least 95% of it lay along calculated moves. That analysis is by our own code. To compare methods, the screened hybrid HSE06 and the GGAs PBEsol and RPBE were each set to relax the defect in that cell, and to move it there along the highest of those modes, up to three (only the highest of a degenerate set), allowing for a small change in their shape. All keep that one lattice. Each method's own would change its values. There is no dispersion term, spin–orbit coupling, temperature or zero-point expansion of the lattice.", "lab_check": "For modes of heavier atoms, r²SCAN passed a check against 45 measured lines in semiconductors, with none in an oxide. It found no mode for one. Its harmonic values of the rest were 2.0% off on average and 9% at worst, and its changes between defects in one host were 8% off, with the right sign in 269 of the 270 that were over 3%. HSE06 was about 2% off, and PBEsol and RPBE 3 to 4% too low. Over both H and heavier atoms, 45 isotope shifts were 4.6% off. Most of the measured lines were read in abstracts, reviews and tables, and no mode in a gap of the host's bands was among them.", "known_error": "In 95 defects in oxides, nitrides and other crystals with wide gaps, a cell of about twice this size changed local modes by 0.5% on average and 2.6% at most, but for one that relaxed otherwise. A 2×2×2 k-mesh changed those of about 120 defects by 0.2% on average and 3% at most. Harder PAW files at 950 eV changed 115 defects' modes by 0.5% on average and 7% at most. Moving every atom changed three defects' by at most 0.2%. A mode near a band's edge can count as local in one cell and not in another, and one can be missed if it's weakly localised, above all in a gap, or if it lies mostly on a displaced neighbour. Under 1,000 cm⁻¹ HSE06's values, which come from its forces, are now and then rough. ", "definitions": "A local mode here lies outside the perfect crystal's phonon bands (over 1% above their top, or in a gap and 2.5% clear of them), and has at least 30% of its kinetic energy on the light atoms and their neighbours. The defect's other atoms may have modes of their own, which are given apart, and only where they were calculated and lie over 2% above the bands. The point group is that of the atoms within about 3 Å of the defect, to 0.05 Å. Modes that it makes degenerate are given as one, at their mean, since the cell's shape and its k-points can split them, and can lower the point group too. Wavenumbers are harmonic unless they're called anharmonic, and are for each element's commonest isotope. Whether a mode shows in infrared absorption or Raman scattering isn't calculated. A light atom's force constants and own wavenumbers are with every other atom held, along its three principal axes, and aren't lines of a spectrum. Its quartiles are those of the wavenumbers among which its kinetic energy along that axis is shared once all atoms move. Inside the host's bands these are rough, since they rest mostly on the perfect crystal's force constants, and are no sharp lines. A small v is a vacancy.", "structure_in_r²SCAN": {"shape": "One B lies on a 4-fold site of Ga, with 4 N at 1.66 to 1.68 Å.", "point_group": "C3v", "atoms_Å": {"B#1": "0.000 0.000 0.000", "N#2": "1.354 0.785 -0.552", "N#3": "-1.359 0.780 -0.552", "N#4": "0.000 -1.577 -0.553", "N#5": "-0.001 -0.005 1.676"}, "largest_force_left_eV/Å": 0.005}, "electrons_in_r²SCAN": {"net_spin_μB": 0, "least_gap_within_one_spin_at_the_k_point_eV": 3.53, "energies_of_other_net_spins_above_it_unrelaxed_eV": {"2 μB": 3.48}}, "top_of_the_host's_phonon_bands_in_r²SCAN": "742 cm⁻¹, from the force constants of a perfect cell of 156 sites. Those lack the long-range field of the longest longitudinal optical waves, which may lie higher, or in a gap. Without that field a gap among the optical bands can also close, and a mode in it then isn't listed.", "local_modes": [{"r²SCAN_wavenumber_cm⁻¹": 761, "degeneracy": "unclear, as this calculation mixes a degenerate pair with a single mode beside it", "split_in_this_cell_into_cm⁻¹": [762, 760], "lies": "3% above the host's phonon bands, but so near them that the longest longitudinal optical waves, which the cell lacks, may reach it", "shares_of_its_kinetic_energy": {"B#1": 0.36, "N#4": 0.11, "N#5": 0.1, "N#2": 0.07, "N#3": 0.07}, "isotopes_in_r²SCAN": [{"change": "¹⁰B in place of ¹¹B at B#1", "wavenumber_cm⁻¹": 776, "shift_cm⁻¹": 14.7}], "by_method_cm⁻¹": {"r²SCAN": 762, "HSE06": 776, "PBEsol": 748, "RPBE": 758}, "methods'_range_as_%_of_their_mean": 3.7}, {"r²SCAN_wavenumber_cm⁻¹": 759, "degeneracy": "unclear, as this cell splits it from a partner, or mixes it with another mode, or its partner was missed", "lies": "2% above the host's phonon bands, but so near them that the longest longitudinal optical waves, which the cell lacks, may reach it", "shares_of_its_kinetic_energy": {"B#1": 0.34, "N#2": 0.12, "N#3": 0.12, "N#5": 0.09}, "moves_for_a_longest_of_1": {"B#1": "0.02 0.81 0.58", "N#2": "0.07 -0.37 -0.37", "N#3": "-0.08 -0.38 -0.35", "N#4": "0.00 0.05 -0.17", "N#5": "-0.02 -0.46 0.03"}, "changes_of_bonds_with_those_moves": {"B#1–N#2": -0.2, "B#1–N#3": -0.17, "B#1–N#4": 0.97, "B#1–N#5": -0.55}, "direction_of_B#1's_move": "54° from the c axis", "isotopes_in_r²SCAN": [{"change": "¹⁰B in place of ¹¹B at B#1", "wavenumber_cm⁻¹": 773, "shift_cm⁻¹": 13.6}], "by_method_cm⁻¹": {"r²SCAN": 759, "HSE06": 771, "PBEsol": 741, "RPBE": 752}, "methods'_range_as_%_of_their_mean": 3.9}, {"r²SCAN_wavenumber_cm⁻¹": 457, "degeneracy": 2, "split_in_this_cell_into_cm⁻¹": [458, 455], "lies": "in the gap between the host's phonon bands, from 342 to 538 cm⁻¹", "shares_of_its_kinetic_energy": {"B#1": 0.23, "N#2": 0.17, "N#3": 0.16, "N#4": 0.14, "N#5": 0.11}, "isotopes_in_r²SCAN": [{"change": "¹⁰B in place of ¹¹B at B#1", "wavenumber_cm⁻¹": 461, "shift_cm⁻¹": 4.4}], "by_method_cm⁻¹": {"r²SCAN": 458, "HSE06": 456, "PBEsol": 443, "RPBE": 450}, "methods'_range_as_%_of_their_mean": 3.5}, {"r²SCAN_wavenumber_cm⁻¹": 454, "degeneracy": 1, "lies": "in the gap between the host's phonon bands, from 342 to 538 cm⁻¹", "shares_of_its_kinetic_energy": {"B#1": 0.22, "N#5": 0.17, "N#4": 0.16, "N#2": 0.13, "N#3": 0.12}, "moves_for_a_longest_of_1": {"B#1": "-0.12 -0.45 -0.89", "N#2": "-0.07 -0.31 -0.59", "N#3": "-0.11 -0.27 -0.59", "N#4": "-0.09 -0.42 -0.61", "N#5": "-0.08 -0.25 -0.74"}, "changes_of_bonds_with_those_moves": {"B#1–N#4": -0.12, "B#1–N#5": 0.15}, "direction_of_B#1's_move": "27° from the c axis", "isotopes_in_r²SCAN": [{"change": "¹⁰B in place of ¹¹B at B#1", "wavenumber_cm⁻¹": 458, "shift_cm⁻¹": 4.3}]}], "light_atoms_in_r²SCAN": [{"atom": "B#1", "neighbours_Å": {"N#2": 1.66, "N#3": 1.662, "N#4": 1.671, "N#5": 1.676}, "principal_axes": [{"axis": "-1.00 -0.01 0.03", "force_constant_eV/Å²": 16.0, "own_wavenumber_cm⁻¹": 628, "quartiles_cm⁻¹": [460, 620, 760]}, {"axis": "-0.01 0.96 -0.27", "force_constant_eV/Å²": 15.4, "own_wavenumber_cm⁻¹": 618, "quartiles_cm⁻¹": [460, 610, 760]}, {"axis": "-0.02 -0.27 -0.96", "force_constant_eV/Å²": 15.1, "own_wavenumber_cm⁻¹": 610, "quartiles_cm⁻¹": [450, 540, 760]}]}], "bonds_by_method_Å": {"mean from B#1 to N#2, N#3, N#4 and N#5": {"r²SCAN": 1.667, "HSE06": 1.667, "PBEsol": 1.662, "RPBE": 1.655}}, "host_crystal": {"primitive_cell_Å": ["3.1839 0.0000 0.0000", "-1.5920 2.7574 0.0000", "0.0000 0.0000 5.1846"], "supercell_matrices": {"72 sites": [[-2, 1, 1], [2, -1, 1], [3, 3, 1]]}}, "run_times": ["r²SCAN relaxation, force constants and local modes, in VASP, in the small cell (72 atoms): 10,135 s on 16 vCPUs (AMD EPYC).", "HSE06 relaxation and displacements, in VASP, in the small cell (72 atoms): 2,023 s on 32 vCPUs (AMD EPYC).", "PBEsol relaxation and displacements, in VASP, in the small cell (72 atoms): 648 s on 16 vCPUs (AMD EPYC).", "RPBE relaxation and displacements, in VASP, in the small cell (72 atoms): 705 s on 16 vCPUs (AMD EPYC).", "r²SCAN single point at another spin, in VASP, in the small cell (72 atoms): 294 s on 16 vCPUs (AMD EPYC)."]}